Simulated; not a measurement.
{"series": "Ir clusters on monolayer WSe₂", "what_changes": "the number of atoms", "about": "These values are gathered from the members' own records, and the series may have further members that aren't given here. A pair of members is compared in the methods that have both. The methods disagree on it if two put it in opposite orders, each by more than any stated margin, and it's otherwise too close to tell if one is within that margin. Signs are counted likewise. A percentage is null where the mean size is within the margin. Agreement between methods doesn't show that they're right.", "quantities": [{"quantity": "heaped less flat, for the whole cluster (positive if flat is lower), in eV", "methods_and_checks": ["Slab DFT in our DFT code, on the lowest flat and heaped clusters that a search with learned potentials and DFT found. Each semilocal method relaxed those, and any hybrid's or VASP's values are single points. A positive binding is a gain. One that breaks or much stretches a bond of the slab counts as reacted, and is used only where no other was found, or where most clusters react. A cluster is heaped if an atom sits on top of others, or stands over 1.2 Å above one and clearly further from the slab, so an upright one counts. Any other is called flat, and can be tilted, puckered or even three-dimensional. Either may be a saddle. This method missed our own marks against measurements. In r²SCAN+rVV10, dimers' binding on metals had a median error of 47% (0.09 eV; always guessing the measured median gives 34%), too strong in 6 of 14, with the right sign in 10 of 11 changes over 0.1 eV. Lone atoms' binding, nearly all on metals, had a median error of 26% (0.53 eV; always guessing the measured median gives 15%), too strong in 21 of 26, with the right sign in 48 of 62 changes over 0.1 eV. Whether the flat cluster of six is the lower gave the observed wetting in 50 of 59 pairs, and wrongly said 'wets' in 9 and 'does not wet' in 0, while guessing that metals alone are wetted gets 50. No nitride, silica or passivated face was among these. The search can miss a form's lowest cluster, and the slab, its mesh or a sheet's cell can be too small. A search of twice the effort from another seed, on 25 random pairs whose surface mostly stays intact, ended over 0.1 eV lower for 8 of 129 structures and as much higher for 1 (by at most 1.2 eV, or 11% of that one's binding against free atoms). It found 6 forms that the first hadn't, and missed 3. With a denser mesh (and a metal one layer thicker) or a wider sheet, the binding per atom of 12 clusters of four against free atoms moved by at most 0.09 eV (2%). Heaped less flat moved by at most 0.11 eV (10% of its mean size), but for one case whose new search missed the lowest heap, by 2.0 eV."], "members": [{"member": "2 atoms", "note": "Its flat form's atoms differ in height by 1.0 Å, so that form isn't a level layer. A reacted structure lies 2.5 eV lower in r²SCAN+rVV10. Its own record lists doubts.", "r²SCAN+rVV10": -0.26, "PBEsol": -0.09, "rev-vdW-DF2": -0.17, "HSE06+D3(BJ)": -0.06}, {"member": "3 atoms", "note": "Its flat form's atoms differ in height by 1.0 Å, so that form isn't a level layer. Its own record lists doubts.", "r²SCAN+rVV10": -0.66, "PBEsol": -0.48, "rev-vdW-DF2": -0.57}, {"member": "4 atoms", "note": "Its own record lists doubts.", "r²SCAN+rVV10": -0.71, "PBEsol": -0.89, "rev-vdW-DF2": -0.87, "HSE06+D3(BJ)": -0.8}, {"member": "5 atoms", "note": "Its own record lists doubts.", "r²SCAN+rVV10": -1.75, "PBEsol": -1.8, "rev-vdW-DF2": -1.8}, {"member": "6 atoms", "note": "Its own record lists doubts.", "r²SCAN+rVV10": -1.54, "PBEsol": -1.53, "rev-vdW-DF2": -1.34, "HSE06+D3(BJ)": -1.53}], "agreement": {"margin": 0.05, "all methods": {"on_each_member's_sign": {"agree": 5, "disagree": 0}, "on_each_pair's_order": {"agree": 9, "disagree": 0, "too_close_to_tell": 1}}, "PBEsol against r²SCAN+rVV10": {"on_each_member's_sign": {"agree": 5, "disagree": 0}, "on_each_pair's_order": {"agree": 9, "disagree": 0, "too_close_to_tell": 1}, "mean_difference": 0.026, "mean_absolute_difference_as_percent_of_the_mean_size": 12.0, "mean_absolute_difference_in_changes_between_members_as_percent_of_their_mean_size": 24.4}, "rev-vdW-DF2 against r²SCAN+rVV10": {"on_each_member's_sign": {"agree": 5, "disagree": 0}, "on_each_pair's_order": {"agree": 9, "disagree": 0, "too_close_to_tell": 1}, "mean_difference": 0.034, "mean_absolute_difference_as_percent_of_the_mean_size": 12.0, "mean_absolute_difference_in_changes_between_members_as_percent_of_their_mean_size": 22.3}, "HSE06+D3(BJ) against r²SCAN+rVV10": {"on_each_member's_sign": {"agree": 3, "disagree": 0}, "on_each_pair's_order": {"agree": 3, "disagree": 0}, "mean_difference": 0.04, "mean_absolute_difference_as_percent_of_the_mean_size": 12.0, "mean_absolute_difference_in_changes_between_members_as_percent_of_their_mean_size": 22.7}}}, {"quantity": "binding of the last atom, against a lone adatom, in eV", "methods_and_checks": ["Slab DFT in our DFT code, on the lowest flat and heaped clusters that a search with learned potentials and DFT found. Each semilocal method relaxed those, and any hybrid's or VASP's values are single points. A positive binding is a gain. One that breaks or much stretches a bond of the slab counts as reacted, and is used only where no other was found, or where most clusters react. A cluster is heaped if an atom sits on top of others, or stands over 1.2 Å above one and clearly further from the slab, so an upright one counts. Any other is called flat, and can be tilted, puckered or even three-dimensional. Either may be a saddle. This method missed our own marks against measurements. In r²SCAN+rVV10, dimers' binding on metals had a median error of 47% (0.09 eV; always guessing the measured median gives 34%), too strong in 6 of 14, with the right sign in 10 of 11 changes over 0.1 eV. Lone atoms' binding, nearly all on metals, had a median error of 26% (0.53 eV; always guessing the measured median gives 15%), too strong in 21 of 26, with the right sign in 48 of 62 changes over 0.1 eV. Whether the flat cluster of six is the lower gave the observed wetting in 50 of 59 pairs, and wrongly said 'wets' in 9 and 'does not wet' in 0, while guessing that metals alone are wetted gets 50. No nitride, silica or passivated face was among these. The search can miss a form's lowest cluster, and the slab, its mesh or a sheet's cell can be too small. A search of twice the effort from another seed, on 25 random pairs whose surface mostly stays intact, ended over 0.1 eV lower for 8 of 129 structures and as much higher for 1 (by at most 1.2 eV, or 11% of that one's binding against free atoms). It found 6 forms that the first hadn't, and missed 3. With a denser mesh (and a metal one layer thicker) or a wider sheet, the binding per atom of 12 clusters of four against free atoms moved by at most 0.09 eV (2%). Heaped less flat moved by at most 0.11 eV (10% of its mean size), but for one case whose new search missed the lowest heap, by 2.0 eV."], "members": [{"member": "2 atoms", "note": "Its flat form's atoms differ in height by 1.0 Å, so that form isn't a level layer. A reacted structure lies 2.5 eV lower in r²SCAN+rVV10. Its own record lists doubts.", "r²SCAN+rVV10": 1.31, "PBEsol": 0.89, "rev-vdW-DF2": 1.17, "HSE06+D3(BJ)": 0.94}, {"member": "3 atoms", "note": "Its flat form's atoms differ in height by 1.0 Å, so that form isn't a level layer. Its own record lists doubts.", "r²SCAN+rVV10": 2.41, "PBEsol": 2.41, "rev-vdW-DF2": 2.5}, {"member": "4 atoms", "note": "Its own record lists doubts.", "r²SCAN+rVV10": 2.47, "PBEsol": 2.23, "rev-vdW-DF2": 2.43}, {"member": "5 atoms", "note": "Its own record lists doubts.", "r²SCAN+rVV10": 3.33, "PBEsol": 3.23, "rev-vdW-DF2": 3.21}, {"member": "6 atoms", "note": "Its own record lists doubts.", "r²SCAN+rVV10": 2.98, "PBEsol": 2.86, "rev-vdW-DF2": 3.01}], "agreement": {"margin": 0.05, "all methods": {"on_each_member's_sign": {"agree": 5, "disagree": 0}, "on_each_pair's_order": {"agree": 9, "disagree": 1}}, "PBEsol against r²SCAN+rVV10": {"on_each_member's_sign": {"agree": 5, "disagree": 0}, "on_each_pair's_order": {"agree": 9, "disagree": 1}, "mean_difference": -0.176, "mean_absolute_difference_as_percent_of_the_mean_size": 7.0, "mean_absolute_difference_in_changes_between_members_as_percent_of_their_mean_size": 21.3}, "rev-vdW-DF2 against r²SCAN+rVV10": {"on_each_member's_sign": {"agree": 5, "disagree": 0}, "on_each_pair's_order": {"agree": 9, "disagree": 1}, "mean_difference": -0.036, "mean_absolute_difference_as_percent_of_the_mean_size": 3.4, "mean_absolute_difference_in_changes_between_members_as_percent_of_their_mean_size": 13.2}}}, {"quantity": "energy per atom over the bulk metal, in eV", "methods_and_checks": ["Slab DFT in our DFT code, on the lowest flat and heaped clusters that a search with learned potentials and DFT found. Each semilocal method relaxed those, and any hybrid's or VASP's values are single points. A positive binding is a gain. One that breaks or much stretches a bond of the slab counts as reacted, and is used only where no other was found, or where most clusters react. A cluster is heaped if an atom sits on top of others, or stands over 1.2 Å above one and clearly further from the slab, so an upright one counts. Any other is called flat, and can be tilted, puckered or even three-dimensional. Either may be a saddle. This method missed our own marks against measurements. In r²SCAN+rVV10, dimers' binding on metals had a median error of 47% (0.09 eV; always guessing the measured median gives 34%), too strong in 6 of 14, with the right sign in 10 of 11 changes over 0.1 eV. Lone atoms' binding, nearly all on metals, had a median error of 26% (0.53 eV; always guessing the measured median gives 15%), too strong in 21 of 26, with the right sign in 48 of 62 changes over 0.1 eV. Whether the flat cluster of six is the lower gave the observed wetting in 50 of 59 pairs, and wrongly said 'wets' in 9 and 'does not wet' in 0, while guessing that metals alone are wetted gets 50. No nitride, silica or passivated face was among these. The search can miss a form's lowest cluster, and the slab, its mesh or a sheet's cell can be too small. A search of twice the effort from another seed, on 25 random pairs whose surface mostly stays intact, ended over 0.1 eV lower for 8 of 129 structures and as much higher for 1 (by at most 1.2 eV, or 11% of that one's binding against free atoms). It found 6 forms that the first hadn't, and missed 3. With a denser mesh (and a metal one layer thicker) or a wider sheet, the binding per atom of 12 clusters of four against free atoms moved by at most 0.09 eV (2%). Heaped less flat moved by at most 0.11 eV (10% of its mean size), but for one case whose new search missed the lowest heap, by 2.0 eV."], "members": [{"member": "2 atoms", "note": "Its flat form's atoms differ in height by 1.0 Å, so that form isn't a level layer. A reacted structure lies 2.5 eV lower in r²SCAN+rVV10. Its own record lists doubts.", "r²SCAN+rVV10": 4.38, "PBEsol": 4.48, "rev-vdW-DF2": 4.29}, {"member": "3 atoms", "note": "Its flat form's atoms differ in height by 1.0 Å, so that form isn't a level layer. Its own record lists doubts.", "r²SCAN+rVV10": 3.8, "PBEsol": 3.82, "rev-vdW-DF2": 3.65}, {"member": "4 atoms", "note": "Its own record lists doubts.", "r²SCAN+rVV10": 3.49, "PBEsol": 3.54, "rev-vdW-DF2": 3.35}, {"member": "5 atoms", "note": "Its own record lists doubts.", "r²SCAN+rVV10": 3.14, "PBEsol": 3.17, "rev-vdW-DF2": 3.01}, {"member": "6 atoms", "note": "Its own record lists doubts.", "r²SCAN+rVV10": 2.96, "PBEsol": 2.99, "rev-vdW-DF2": 2.82}], "agreement": {"margin": 0.04, "all methods": {"on_each_member's_sign": {"agree": 5, "disagree": 0}, "on_each_pair's_order": {"agree": 10, "disagree": 0}}, "PBEsol against r²SCAN+rVV10": {"on_each_member's_sign": {"agree": 5, "disagree": 0}, "on_each_pair's_order": {"agree": 10, "disagree": 0}, "mean_difference": 0.046, "mean_absolute_difference_as_percent_of_the_mean_size": 1.3, "mean_absolute_difference_in_changes_between_members_as_percent_of_their_mean_size": 5.1}, "rev-vdW-DF2 against r²SCAN+rVV10": {"on_each_member's_sign": {"agree": 5, "disagree": 0}, "on_each_pair's_order": {"agree": 10, "disagree": 0}, "mean_difference": -0.13, "mean_absolute_difference_as_percent_of_the_mean_size": 3.7, "mean_absolute_difference_in_changes_between_members_as_percent_of_their_mean_size": 3.7}}}]}